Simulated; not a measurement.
{"material": "Fm-3m PrH₂(110) on P4₂/ncm AuI(001)", "family": "metals on semiconductors and insulators", "design": {"substrate": "AuI", "film": "PrH2", "fit": 1}, "method": "One abrupt interface between two stoichiometric slabs in vacuum, at 0 K, with the film strained to the substrate. Indices are on the axes of each space group's standard setting. Each crystal was relaxed beforehand in r²SCAN+rVV10 in VASP. The learned potential PET-MAD ranked its faces and endings, and with D3 chose the arrangement, and but for magnetic metals and some other magnets set the film's thinning and inner displacements and each slab's far face, which DFT holds as they are. r²SCAN+rVV10 in our DFT code (PAW, 480 eV, dipole correction) relaxed up to 6 Å on each side of the interface, and the same atoms of each slab alone, for up to three pairs of endings. The values are those of the pair with the highest work of separation less the cost of its two cuts, which is the potential's less what the bare slabs gain in DFT. Band edges are those of the unstrained bulk crystals in HSE06, plus any spin–orbit shift from r²SCAN in VASP, lined up by the atoms' potentials in each slab's middle, and followed to the interface along any field there.", "check_against_measurements": {"summary": "The barriers were compared with published measurements on 249 pairs, whatever face was measured and with a pair's two barriers related by its measured gap, and were 0.45 eV off for electrons and 0.53 for holes (root mean square), with the largest misses on wide gaps. Their differences between two substrates under one metal beat predicting none, though for electrons only narrowly without the gaps of over 5 eV, but those between two metals on one substrate didn't: they were 0.44 eV off against 0.38, though 70% of those measured at 0.2 eV or more had the right sign. The works were compared with those of 62 pairs, mostly from liquid drops on ceramics or glass and then raised by 28% (the median by which the solid metals' calculated surface energies exceed their liquids' measured surface tensions), and were 0.76 J/m² too high on average, most of all on nitrides, SiC and diamond, and their differences were worse than predicting none (1.04 against 0.54 J/m²). The dipole is unchecked. Where two metals' barriers were calculated to differ by 0.65 eV or more, the measured difference was typically a third of that, so a ranking of metals is the calculation's, and may not hold in real contacts. The 25 electron barriers that were calculated at 0.6 eV or less, with 1.5 eV or more for holes, were 0.5 eV too low on average. About a fifth of the library was added after this comparison: most of its magnets, ordered alloys and semimetals, every crystal of over 24 atoms, and those with Pr, Nd or a noble gas. Eleven electron barriers with those metals, seven of them Cr's, were then 0.77 eV off, or 0.43 without Cr on BN, which was 2.2 eV too low. Three more were stopped unfinished.", "properties": {"electron barrier": {"bar": "missed, with an error in a change of substrate of 0.63 eV, against a bar of 0.40 and 1.31 for predicting no change", "least_change_taken_as_resolved": "0.65 eV"}, "hole barrier": {"bar": "missed, with an error in a change of substrate of 0.80 eV, against a bar of 0.40 and 1.71 for predicting no change", "least_change_taken_as_resolved": "0.8 eV"}}, "failed": {"a barrier's change between two metals on one substrate": "an error of 0.44 eV, against a bar of 0.40 and 0.38 for predicting no change", "work of separation": "an error in a change of 1.04 J/m², against a bar of 0.45 and 0.54 for predicting no change"}}, "known_limit": "Against measurements of liquid metals on crystals with a gap, this method's works of separation did worse than predicting no change. They are those of ideal, clean faces, and can be many times the measured ones, above all on diamond, SiC and nitrides.", "warnings": ["The 4f electrons of Pr are held in the core, as for a trivalent atom, by pslibrary's PAW files with an added f projector that was set by agreement with VASP.", "Nothing tests how far the two crystals would react in time, or whether this interface could be grown. Other faces, endings or oxygen contents can give very different values."], "caution": "Some of these results are doubtful; see the notes after them.", "substrate": {"formula": "AuI", "space_group": "P4_2/ncm", "lattice_lengths_A": [4.278, 4.278, 13.999], "face": "(001)", "cells_in_the_ending": 1, "outer_planes_before_relaxing": "I, Au₂ at 2.1 Å", "on_the_relaxed_bare_face": "each element's outermost atom lies at a depth of 0.0 Å for I and 2.2 Å for Au", "hse06_gap_eV": 2.1, "r2scan_rvv10_gap_without_spin_orbit_coupling_eV": 1.67, "spin_orbit_coupling_included": true, "bare_ionisation_energy_eV": 5.13, "bare_electron_affinity_eV": 3.03}, "film": {"formula": "PrH2", "space_group": "Fm-3m", "lattice_lengths_A": [5.542, 5.542, 5.542], "face": "(110)", "cells_in_the_ending": 1, "outer_planes_before_relaxing": "PrH₂, PrH₂ at 2.0 Å", "on_the_relaxed_bare_face": "each element's outermost atom lies at a depth of 0.0 Å for H and 0.2 Å for Pr", "note": "The lattice lengths are the unstrained crystal's, and the bare levels the strained film's.", "bare_work_function_eV": 1.92}, "fit": "5 cells of PrH₂(110) on 6 of AuI(001), with [1-11] along [120], in 109.8 Å² and 162 atoms; the film is strained by +3.6% and −2.4% in the plane and −1.0% along its normal", "values": {"electron_barrier_eV": 2.08, "hole_barrier_eV": 0.02, "work_of_separation_J_per_m2": 1.48, "shortest_distance_across_A": 2.92, "interface_dipole_eV": -3.19}, "standard_errors": {"electron_barrier_eV": 0.2, "hole_barrier_eV": 0.2, "interface_dipole_eV": 0.2}, "definitions": {"electron_barrier_eV": "The substrate's conduction edge less the Fermi level.", "hole_barrier_eV": "The Fermi level less the substrate's valence edge.", "work_of_separation_J_per_m2": "The energy to part the interface into two relaxed slabs, with the film still strained.", "shortest_distance_across_A": "The shortest distance between an atom of the substrate and one of the film.", "interface_dipole_eV": "How far joining raises the film's levels against the substrate's, from where a common vacuum level puts them.", "standard_errors": "Rough allowances for tied endings, a field in a slab, charge in r²SCAN's bands or a semimetal's gap on the k-mesh. They aren't statistical, and leave out the method's own error."}, "search": ["the learned potential PET-MAD, with D3's dispersion, relaxed 32 placings, and has a work of separation of 1.70 J/m² for this one", "AuI ends, before relaxing and in one cell of its face, in I, Au₂ at 2.1 Å", "PrH₂ ends, before relaxing and in one cell of its face, in PrH₂, PrH₂ at 2.0 Å", "the potential has no spin, and was given La in place of Pr"], "other_endings": [], "bonding": "shortest distance across 2.92 Å (H–I, the film's atom first); contacts within 1.17 times their covalent radii and 0.7 Å of both atoms' shortest: Pr–Au 4.6 per nm² at 2.97–3.69 Å, Pr–I 16.4 per nm² at 3.10–3.46 Å", "structure": {"cell_A": [[4.278, 8.555, 0.0], [-8.555, 8.555, 0.0], [0.0, 0.0, 44.8]], "symbols": "I Au Au I I Au Au I I Au Au I I Au Au I I Au Au I I Au Au I I Au Au I I Au Au I I Au Au I I Au Au I I Au Au I I Au Au I I Au Au I I Au Au I I Au Au I I Au Au I I Au Au I I Au Au I Pr H H Pr H H Pr H H Pr H H Pr H H Pr H H Pr H H Pr H H Pr H H Pr H H Pr H H Pr H H Pr H H Pr H H Pr H H Pr H H Pr H H Pr H H Pr H H Pr H H Pr H H Pr H H Pr H H Pr H H Pr H H Pr H H Pr H H Pr H H Pr H H Pr H H", "substrate_atoms": 72, "positions_from_the_learned_potential_A": [[-4.28, 6.42, 7.07], [-3.21, 5.35, 9.24], [-1.07, 7.49, 9.24], [-2.14, 4.28, 11.4], [-4.28, 6.42, 14.1], [-1.07, 5.35, 16.25], [-3.21, 7.49, 16.25], [-2.14, 4.28, 18.4], [-3.74, 5.89, 22.72], [-0.37, 12.25, 23.96], [-1.81, 7.32, 24.02], [-1.91, 3.0, 25.03], [-4.28, 10.7, 7.07], [-3.21, 9.63, 9.24], [-1.07, 11.77, 9.24], [-2.14, 8.56, 11.4], [-4.28, 10.69, 14.1], [-1.07, 9.62, 16.25], [-3.21, 11.76, 16.25], [-2.14, 8.56, 18.4], [-4.15, 10.29, 20.95], [-3.99, 9.15, 24.19], [-1.2, 9.86, 24.62], [-3.37, 6.11, 26.75], [-4.28, 14.98, 7.07], [-3.21, 13.9, 9.24], [-5.34, 7.49, 9.24], [-2.14, 12.83, 11.4], [-4.28, 14.97, 14.1], [-1.07, 13.9, 16.25], [-3.21, 16.04, 16.25], [-2.14, 12.83, 18.4], [-3.4, 14.15, 22.35], [-2.99, 11.61, 23.39], [-5.95, 7.47, 23.54], [-2.77, 12.79, 26.52], [0.0, 2.14, 7.07], [-7.49, 9.63, 9.24], [-5.34, 11.77, 9.24], [-6.42, 8.56, 11.4], [-0.0, 2.14, 14.1], [-5.35, 9.62, 16.25], [1.07, 3.21, 16.25], [-6.42, 8.56, 18.4], [0.19, 2.87, 21.52], [-7.9, 9.18, 23.05], [-5.74, 10.89, 23.01], [-7.62, 9.46, 26.66], [0.0, 6.42, 7.07], [1.07, 5.35, 9.24], [3.21, 7.49, 9.24], [2.14, 4.28, 11.4], [0.0, 6.42, 14.1], [-5.35, 13.9, 16.25], [1.07, 7.49, 16.25], [2.14, 4.28, 18.4], [-0.29, 6.61, 20.83], [0.73, 5.54, 22.95], [3.09, 7.17, 23.02], [1.89, 4.24, 25.03], [0.0, 10.7, 7.07], [1.07, 9.63, 9.24], [-1.07, 3.21, 9.24], [2.14, 8.56, 11.4], [0.0, 10.69, 14.1], [3.21, 9.62, 16.25], [1.07, 11.76, 16.25], [2.14, 8.56, 18.4], [0.06, 10.67, 21.27], [0.72, 8.19, 23.74], [2.38, 9.73, 22.25], [1.74, 7.8, 26.74], [-2.48, 12.09, 37.48], [-4.81, 12.46, 37.73], [-0.16, 11.71, 37.72], [0.51, 10.37, 35.72], [-1.85, 10.81, 35.68], [-3.12, 13.36, 35.68], [-2.48, 12.08, 33.68], [-1.44, 14.27, 33.69], [-3.53, 9.9, 33.69], [0.52, 10.38, 31.71], [-1.86, 10.79, 31.7], [-3.11, 13.33, 31.77], [-2.48, 12.09, 29.79], [-1.32, 14.11, 29.78], [-0.11, 11.66, 29.68], [0.46, 10.61, 27.44], [-1.67, 10.68, 28.2], [-3.54, 14.21, 29.53], [3.5, 8.67, 37.48], [1.18, 9.04, 37.73], [-7.0, 8.28, 37.72], [-6.34, 6.95, 35.72], [-4.42, 15.94, 35.68], [2.86, 9.93, 35.68], [3.51, 8.66, 33.68], [0.27, 2.29, 33.69], [2.46, 6.47, 33.69], [-6.35, 6.95, 31.68], [-4.46, 16.01, 31.64], [2.9, 9.91, 31.61], [3.44, 8.76, 29.46], [0.27, 2.34, 29.67], [-7.1, 8.23, 29.76], [-6.23, 6.97, 27.96], [-4.2, 15.69, 28.09], [-1.64, 1.85, 28.16], [-3.34, 5.24, 37.48], [-1.39, 14.17, 37.73], [-1.01, 4.86, 37.72], [-0.35, 3.53, 35.72], [-2.71, 3.97, 35.68], [-3.98, 6.51, 35.68], [-3.34, 5.24, 33.68], [-2.3, 7.42, 33.69], [-0.11, 11.61, 33.69], [-0.31, 3.55, 31.71], [-2.67, 3.96, 31.72], [-4.0, 6.49, 31.8], [-3.3, 5.25, 29.84], [-2.24, 7.34, 29.84], [-0.94, 4.87, 29.69], [-0.33, 3.65, 27.64], [-2.55, 3.76, 28.3], [-4.88, 7.7, 29.93], [-5.91, 10.38, 37.48], [0.32, 2.2, 37.73], [-3.58, 10.0, 37.72], [-2.91, 8.66, 35.72], [-5.27, 9.1, 35.68], [-6.55, 11.65, 35.68], [-5.91, 10.37, 33.68], [-4.86, 12.56, 33.69], [-6.95, 8.18, 33.69], [-2.98, 8.65, 31.64], [-5.34, 9.16, 31.72], [-6.51, 11.59, 31.63], [-5.88, 10.27, 29.6], [-4.87, 12.38, 29.77], [-3.52, 9.97, 29.55], [-2.93, 9.28, 26.97], [-4.99, 8.9, 27.89], [-6.65, 11.91, 28.22], [0.08, 6.96, 37.48], [-2.25, 7.33, 37.73], [2.41, 6.57, 37.72], [-5.48, 13.79, 35.72], [0.72, 5.68, 35.68], [-0.56, 8.22, 35.68], [0.08, 6.95, 33.68], [1.13, 9.14, 33.69], [-0.97, 4.76, 33.69], [-5.46, 13.8, 31.71], [0.7, 5.76, 31.61], [-0.57, 8.22, 31.64], [0.04, 7.11, 29.52], [1.06, 9.27, 29.6], [2.42, 6.57, 29.76], [-5.43, 13.79, 27.91], [0.9, 5.4, 28.35], [-0.88, 8.65, 27.93]], "relaxed_positions_A": [[-4.28, 6.42, 7.07], [-3.21, 5.35, 9.24], [-1.07, 7.49, 9.24], [-2.14, 4.28, 11.4], [-4.28, 6.42, 14.1], [-1.07, 5.35, 16.25], [-3.21, 7.49, 16.25], [-2.14, 4.28, 18.4], [-3.7, 5.88, 22.77], [-0.28, 12.3, 24.28], [-1.97, 7.43, 24.11], [-1.94, 2.99, 25.07], [-4.28, 10.7, 7.07], [-3.21, 9.63, 9.24], [-1.07, 11.77, 9.24], [-2.14, 8.56, 11.4], [-4.28, 10.69, 14.1], [-1.07, 9.62, 16.25], [-3.21, 11.76, 16.25], [-2.14, 8.56, 18.4], [-4.07, 10.69, 21.02], [-3.94, 9.51, 24.1], [-1.12, 9.88, 24.71], [-3.37, 6.17, 26.75], [-4.28, 14.98, 7.07], [-3.21, 13.9, 9.24], [-5.34, 7.49, 9.24], [-2.14, 12.83, 11.4], [-4.28, 14.97, 14.1], [-1.07, 13.9, 16.25], [-3.21, 16.04, 16.25], [-2.14, 12.83, 18.4], [-3.29, 14.32, 22.51], [-2.45, 11.58, 22.95], [-5.79, 7.62, 23.7], [-2.91, 12.99, 26.45], [0.0, 2.14, 7.07], [-7.49, 9.63, 9.24], [-5.34, 11.77, 9.24], [-6.42, 8.56, 11.4], [0.0, 2.14, 14.1], [-5.35, 9.62, 16.25], [1.07, 3.21, 16.25], [-6.42, 8.56, 18.4], [0.16, 2.62, 21.42], [-8.2, 8.9, 23.72], [-6.15, 10.26, 22.72], [-7.64, 9.51, 26.7], [0.0, 6.42, 7.07], [1.07, 5.35, 9.24], [3.21, 7.49, 9.24], [2.14, 4.28, 11.4], [0.0, 6.42, 14.1], [-5.35, 13.9, 16.25], [1.07, 7.49, 16.25], [2.14, 4.28, 18.4], [-0.19, 6.57, 20.87], [0.68, 5.31, 22.96], [2.93, 6.96, 23.08], [1.78, 4.21, 25.13], [0.0, 10.7, 7.07], [1.07, 9.63, 9.24], [-1.07, 3.21, 9.24], [2.14, 8.56, 11.4], [0.0, 10.69, 14.1], [3.21, 9.62, 16.25], [1.07, 11.76, 16.25], [2.14, 8.56, 18.4], [0.13, 10.67, 21.28], [0.6, 8.03, 23.78], [2.34, 9.6, 22.47], [1.73, 7.86, 26.74], [-2.49, 12.08, 37.3], [-4.82, 12.46, 37.55], [-0.17, 11.7, 37.55], [0.5, 10.36, 35.54], [-1.86, 10.8, 35.5], [-3.13, 13.35, 35.5], [-2.49, 12.08, 33.51], [-1.45, 14.26, 33.51], [-3.54, 9.89, 33.51], [0.51, 10.36, 31.63], [-1.87, 10.77, 31.57], [-3.12, 13.33, 31.7], [-2.53, 12.12, 29.72], [-1.34, 14.05, 29.65], [-0.16, 11.65, 29.64], [0.45, 10.59, 27.47], [-1.73, 10.81, 28.03], [-3.59, 14.26, 29.71], [3.49, 8.66, 37.3], [1.17, 9.03, 37.55], [-7.01, 8.28, 37.55], [-6.35, 6.94, 35.54], [-4.43, 15.94, 35.5], [2.85, 9.93, 35.5], [3.5, 8.65, 33.51], [0.26, 2.28, 33.51], [2.45, 6.47, 33.51], [-6.35, 6.93, 31.59], [-4.43, 16.0, 31.57], [2.87, 9.94, 31.52], [3.44, 8.74, 29.47], [0.26, 2.31, 29.65], [-7.04, 8.25, 29.7], [-6.22, 7.01, 27.94], [-4.18, 15.65, 28.13], [-1.69, 1.89, 28.33], [-3.35, 5.24, 37.3], [-1.4, 14.17, 37.55], [-1.02, 4.85, 37.55], [-0.36, 3.52, 35.54], [-2.72, 3.96, 35.5], [-3.99, 6.5, 35.5], [-3.35, 5.23, 33.51], [-2.31, 7.42, 33.51], [-0.12, 11.6, 33.51], [-0.3, 3.54, 31.64], [-2.67, 3.93, 31.6], [-4.01, 6.49, 31.74], [-3.34, 5.29, 29.81], [-2.21, 7.28, 29.83], [-0.99, 4.87, 29.67], [-0.38, 3.64, 27.67], [-2.61, 3.79, 28.24], [-4.69, 7.47, 29.84], [-5.92, 10.37, 37.3], [0.31, 2.19, 37.55], [-3.59, 9.99, 37.55], [-2.92, 8.65, 35.54], [-5.28, 9.09, 35.5], [-6.56, 11.64, 35.5], [-5.92, 10.36, 33.51], [-4.87, 12.55, 33.51], [-6.96, 8.18, 33.51], [-3.01, 8.63, 31.54], [-5.33, 9.11, 31.62], [-6.53, 11.65, 31.55], [-5.93, 10.36, 29.59], [-4.88, 12.41, 29.68], [-3.54, 9.99, 29.51], [-2.97, 9.3, 26.98], [-5.0, 8.92, 27.91], [-6.72, 11.97, 28.26], [0.07, 6.95, 37.3], [-2.26, 7.32, 37.55], [2.4, 6.57, 37.55], [-5.49, 13.78, 35.54], [0.71, 5.67, 35.5], [-0.57, 8.22, 35.5], [0.07, 6.94, 33.51], [1.12, 9.13, 33.51], [-0.97, 4.75, 33.51], [-5.44, 13.83, 31.61], [0.73, 5.73, 31.53], [-0.6, 8.25, 31.57], [0.03, 7.11, 29.55], [1.06, 9.22, 29.59], [2.4, 6.55, 29.72], [-5.54, 13.83, 27.88], [0.78, 5.45, 28.23], [-0.98, 8.7, 28.04]], "largest_force_eV_per_A": 0.027}, "notes_on_the_results": {"warnings": ["The Fermi level has reached r²SCAN's own valence band, whose carriers hold it back, so the barriers are less sure. The edges are read just behind the relaxed atoms.", "The joined cell has rearranged, moving an atom of I in AuI by 3.0 Å and an atom of H in PrH₂ by 2.5 Å, and another search could end elsewhere.", "The crystals have begun to react or mix, and the values include that. These atoms have lost at least half of their shortest bonds to their own crystal, and are bonded to the other: 2 Au of AuI (from I to Pr) and 5 I of AuI (from Au to Pr)."]}, "run_times": ["structure search with the learned potential PET-MAD and D3 (162 atoms): 630 s on 16 vCPUs (AMD EPYC).", "r²SCAN+rVV10 potentials and edges of a bulk crystal in our DFT code (8 atoms): 5 s on 16 vCPUs (AMD EPYC).", "HSE06 band edges of a bulk crystal in our DFT code (8 atoms): 18 s on 16 vCPUs (AMD EPYC).", "r²SCAN+rVV10 relaxation of a slab in our DFT code, 3 runs (72 to 162 atoms): 105 to 826 s each on 16 vCPUs (Intel Xeon).", "r²SCAN+rVV10 single point of a slab in our DFT code, 3 runs (72 to 162 atoms): 111 to 812 s each on 16 vCPUs (Intel Xeon)."]}